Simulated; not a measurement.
{"formula": "Pd4CuAl", "space_group": "Cmmm", "property": "Bader charges", "method": {"name": "r²SCAN, with Bader's analysis of the density", "program": "our DFT code", "known_error": "In our tests on over 100 crystals, our DFT code's and VASP's mean charges of an element differed by 0.01 e in the median, and by about 0.3 e at most, in perchlorates, where our DFT code's match a calculation with all the electrons."}, "notes": ["A Bader charge is not an oxidation state: in a salt it's usually smaller, and in an alloy it also counts how the atoms share the space.", "Our own script averages the atoms' charges, and gives any maximum of the density on a bond between two like atoms of a non-metal or metalloid to those atoms.", "Electrons between the atoms, as in an electride, count as an atom's unless the density has a maximum there."], "caution": "The crystal's structure or ground state is in some doubt; see the notes after the results.", "structure": {"cell": {"a": 4.051, "b": 10.289, "c": 4.034}, "sites": [["Pd", "4i", 0, 0.3459, 0], ["Pd", "4j", 0, 0.154, 0.5], ["Cu", "2a", 0, 0, 0], ["Al", "2c", 0.5, 0, 0.5]], "relaxed_in": "r²SCAN", "starting_structure": "a guess, made by putting other elements into another crystal's structure, and relaxing or resizing it with learned potentials"}, "values": {"mean_charges_e": {"Pd": -0.54, "Cu": 0.2, "Al": 1.97}, "mean_basin_volumes_Å3": {"Pd": 16.9, "Cu": 10.7, "Al": 5.7}}, "ground_state": {"method": "r²SCAN", "program": "our DFT code", "energy_above_hull_meV_per_atom": 0, "magnetic_order": "none"}, "notes_on_the_results": {"notes": ["The remaining notes are on the crystal's structure and ground state.", "Learned potentials relaxed some other structures of this formula and put them higher, and DFT didn't calculate them, so one may still be lower."]}, "run_times": {"this_property": ["Our DFT code, r²SCAN single point with Bader charges (6 atoms, 1,008 k-points): 23 s on 4 vCPUs (AMD EPYC)."]}}